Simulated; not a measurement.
{"formula": "BaCm(CO3)2F", "space_group": "R-3m", "property": "effective masses", "method": {"name": "r²SCAN without spin–orbit coupling or phonons, as the bare bands' conductivity masses, averaged over each edge's carriers at 300 K", "program": "The DFT code and BoltzTraP2 26.3.1", "known_error": "We have no test on magnets or on bands as narrow as its electrons', whose masses depend strongly on the functional, and whose real carriers often hop as small polarons."}, "notes": ["A carrier's mass is the harmonic mean over directions.", "The distance to the next band is the least at one k-point, among the states within 0.1 eV of the edge.", "The masses are averaged over magnetic domains.", "The moments are held in their order, which a real crystal may have lost at 300 K. Another order, even of nearly the same energy, can halve or double a heavy mass.", "Values are capped at 50 mₑ. A heavier mass is only rough, and the interpolation's noise can make it far too light.", "In reality an actinide's 5f bands are much changed by spin–orbit coupling and by correlation, which are left out, so the figures for any edge that is made of them are only a rough guide.", "The remaining notes are on the crystal's structure and ground state.", "Nearly all the compounds of Cm from which the hull is built are copies of like elements' compounds, so a missing competing phase is likelier than usual.", "The gap in r²SCAN is typically 20 to 30% too narrow, by our tests.", "With spin–orbit coupling a gap in r²SCAN is usually too narrow, so it needn't be nearer the real one than the gap without.", "r²SCAN can choose the wrong magnetic order, or give one to a crystal that really has none."], "caution": "The crystal's structure or ground state is in some doubt; see the notes after the results.", "structure": {"cell": {"a": 5.036, "c": 37.96}, "sites": [["Ba", "3a", 0, 0, 0], ["Ba", "3b", 0, 0, 0.5], ["Cm", "6c", 0, 0, 0.245], ["C", "6c", 0, 0, 0.1069], ["C", "6c", 0, 0, 0.374], ["O", "18h", 0.1469, 0.8531, 0.106], ["O", "18h", 0.1472, 0.8528, 0.3731], ["F", "6c", 0, 0, 0.1843]], "relaxed_in": "r²SCAN", "starting_structure": "a guess, made by putting other elements into another crystal's structure, with its cell estimated from like compounds, by learned potentials and a fit to DFT's volumes"}, "values": {"electron_mass_mₑ": "over 50", "electron_masses_by_direction_mₑ": {"in the ab plane": "over 50", "along c": "over 50"}, "electron_density_of_states_mass_mₑ": 20, "effective_density_of_conduction_states_at_300_K_per_cm3": 2.3e+21, "distance_to_the_next_conduction_band_of_its_spin_eV": 0.0, "hole_mass_mₑ": 2.6, "hole_masses_by_direction_mₑ": {"in the ab plane": 1.7, "along c": "over 50"}, "hole_density_of_states_mass_mₑ": 3.2, "effective_density_of_valence_states_at_300_K_per_cm3": 1.4e+20, "distance_to_the_next_valence_band_of_its_spin_eV": 0.07}, "ground_state": {"method": "r²SCAN", "program": "dft", "energy_above_hull_meV_per_atom": 0, "magnetic_order": "antiferromagnetic"}, "notes_on_the_results": {"notes": ["Electrons: 150 mₑ in the ab plane and 510 along c, with a harmonic mean of 200. Their density-of-states mass, with all bands and valleys, is 20.3 mₑ. At the edge's own wavevector, the next band of its spin lies 0.04 eV higher. Among the states within 0.1 eV of the edge, that vertical distance falls to zero.", "Holes: 1.73 mₑ in the ab plane and 56000 along c, with a harmonic mean of 2.59. Their density-of-states mass, with all bands and valleys, is 3.17 mₑ. At the edge's own wavevector, the next band of its spin lies 0.09 eV lower. Among the states within 0.1 eV of the edge, that vertical distance falls to about 0.07 eV.", "The magnetic cell is twice as large as the crystal's primitive cell. That folds the bands, so the next band can be the same one, brought from another wavevector.", "The remaining notes are on the crystal's structure and ground state.", "The ground state's band edges weren't searched for again with spin–orbit coupling, so its gap with that may be too wide."]}, "run_times": {"this_property": ["r²SCAN single point with band energies, 6 runs (44 atoms, 98 k-points, spin-polarised): from 2.3 min (bands at 33 k-points) to 6.6 min (bands at 160 k-points) on 16 vCPUs (Intel Xeon), summing to 25 min.", "BoltzTraP2, band interpolation and Boltzmann transport (44 atoms, 40 bands, 120 irreducible k-points): 8 s on 4 vCPUs (Intel Xeon).", "Together these used 6.8 vCPU-hours."]}}